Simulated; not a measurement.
{"material": "P-42₁m BaS₃(101) on F-43m AlP(111)A", "family": "junctions of semiconductors and insulators", "design": {"substrate": "AlP", "film": "BaS3", "fit": 1}, "method": "One abrupt interface between two stoichiometric slabs in vacuum, at 0 K, with the film strained to the substrate. Indices are on the axes of each space group's standard setting. Each crystal was relaxed beforehand in r²SCAN+rVV10 in VASP. The learned potential PET-MAD ranked its faces and endings, and with D3 chose the arrangement, and but for magnetic metals and some other magnets set the film's thinning and inner displacements and each slab's far face, which DFT holds as they are. r²SCAN+rVV10 in our DFT code (PAW, 480 eV, dipole correction) relaxed up to 6 Å on each side of the interface, and the same atoms of each slab alone, for up to three pairs of endings. The values are those of the pair with the highest work of separation less the cost of its two cuts, which is the potential's less what the bare slabs gain in DFT. Band edges are those of the unstrained bulk crystals in HSE06, plus any spin–orbit shift from r²SCAN in VASP, lined up by the atoms' potentials in each slab's middle, and followed to the interface along any field there.", "check_against_measurements": {"summary": "The valence offsets were compared with published measurements on 103 pairs, whatever face was measured, and the conduction offsets on 40, many of them derived from measured gaps. They were 0.91 and 0.93 eV off (root mean square). Half of the valence offsets were within 0.38 eV, but 19 missed by over 1 eV, and the worst by 3.9 eV. Sorted afterwards, those with a face that is said to be made neutral by a partly filled plane, or with a warning of a field, did no better than predicting no change, and those with a gap of over 6 eV were about 1.2 eV off. The work and the dipole are unchecked. About a fifth of the library was added after this comparison: most of its magnets, ordered alloys and semimetals, every crystal of over 24 atoms, and those with Pr, Nd or a noble gas.", "properties": {"valence offset": {"bar": "missed, with a mean error in a change of 0.92 eV, against a bar of 0.35 and 1.76 for predicting no change", "least_change_taken_as_resolved": "0.95 eV"}, "conduction offset": {"bar": "missed, with a mean error in a change of 0.70 eV, against a bar of 0.35 and 1.42 for predicting no change", "least_change_taken_as_resolved": "0.95 eV"}}}, "known_limit": "Our DFT code often warns that a k-mesh, which is shifted off Γ, lacks the crystal's symmetry. For 107 bulk crystals with that warning, the HSE06 gaps were within 0.1 eV of VASP's. Its effect on the slabs is untested.", "warnings": ["Nothing tests how far the two crystals would react in time, or whether this interface could be grown. Other faces, endings or oxygen contents can give very different values."], "caution": "Some of these results are doubtful; see the notes after them.", "substrate": {"formula": "AlP", "space_group": "F-43m", "lattice_lengths_A": [5.464, 5.464, 5.464], "face": "(111)A", "cells_in_the_ending": 4, "outer_planes_before_relaxing": "P, Al₄ at 2.4 Å", "on_the_relaxed_bare_face": "each element's outermost atom lies at a depth of 0.0 Å for P and 1.5 Å for Al", "hse06_gap_eV": 2.27, "r2scan_rvv10_gap_without_spin_orbit_coupling_eV": 1.86, "spin_orbit_coupling_included": false, "bare_ionisation_energy_eV": 6.49, "bare_electron_affinity_eV": 4.22}, "film": {"formula": "BaS3", "space_group": "P-42_1m", "lattice_lengths_A": [6.869, 6.869, 4.164], "face": "(101)", "cells_in_the_ending": 1, "outer_planes_before_relaxing": "S, Ba at 0.6 Å, S₂ at 1.3 Å, S₂ at 1.6 Å", "on_the_relaxed_bare_face": "each element's outermost atom lies at a depth of 0.0 Å for S and 0.8 Å for Ba", "note": "The lattice lengths are the unstrained crystal's, and the bare levels the strained film's.", "hse06_gap_eV": 2.45, "r2scan_rvv10_gap_without_spin_orbit_coupling_eV": 1.77, "spin_orbit_coupling_included": true, "bare_ionisation_energy_eV": 5.02, "bare_electron_affinity_eV": 2.57}, "fit": "2 cells of BaS₃(101) on 8 of AlP(111)A, with [10-1] along [10-1], in 103.4 Å² and 208 atoms; the film is strained by −2.6% and −3.8% in the plane and +2.6% along its normal", "values": {"valence_offset_eV": 0.65, "conduction_offset_eV": 0.84, "work_of_separation_J_per_m2": 1.23, "shortest_distance_across_A": 2.12, "interface_dipole_eV": -0.82, "alignment": "staggered (type II), with the lower conduction edge in AlP and the higher valence edge in BaS₃"}, "standard_errors": {"work_of_separation_J_per_m2": 0.31, "valence_offset_eV": 0.49, "conduction_offset_eV": 0.49, "interface_dipole_eV": 0.06, "shortest_distance_across_A": 0.02}, "definitions": {"valence_offset_eV": "The film's valence edge less the substrate's.", "conduction_offset_eV": "The film's conduction edge less the substrate's.", "work_of_separation_J_per_m2": "The energy to part the interface into two relaxed slabs, with the film still strained.", "shortest_distance_across_A": "The shortest distance between an atom of the substrate and one of the film.", "interface_dipole_eV": "How far joining raises the film's levels against the substrate's, from where a common vacuum level puts them.", "standard_errors": "Rough allowances for tied endings, a field in a slab, charge in r²SCAN's bands or a semimetal's gap on the k-mesh. They aren't statistical, and leave out the method's own error."}, "search": ["the learned potential PET-MAD, with D3's dispersion, relaxed 32 placings of 2 pairs of endings, and has a work of separation of 0.81 J/m² for this one", "AlP(111)A is made neutral by a partly filled outer plane, and ends, before relaxing and in 4 cells of its face, in P, Al₄ at 2.4 Å", "BaS₃ ends, before relaxing and in one cell of its face, in S, Ba at 0.6 Å, S₂ at 1.3 Å, S₂ at 1.6 Å"], "other_endings": ["in the same DFT with AlP ending in Al₃, P₄ at 0.8 Å, which ranks 0.41 J/m² behind: valence offset −0.33 eV, conduction offset −0.15 eV, dipole −0.70 eV and work of separation 0.62 J/m², with a bare ionisation energy of 5.39 eV for AlP and S–P nearest across (its joined cell's furthest atom, of Ba, moved 1.18 Å; less sure, for the start of a reaction or of mixing)", "another pair of endings ties with the first, in this ranking or in the potential's alone, so its values could have come first"], "bonding": "shortest distance across 2.12 Å (S–P, the film's atom first); contacts within 1.17 times their covalent radii and 0.7 Å of both atoms' shortest: S–P 2.9 per nm² at 2.12–2.14 Å, S–Al 3.9 per nm² at 2.15–2.41 Å, Ba–Al 1.0 per nm² at 3.88 Å", "structure": {"cell_A": [[7.727, 0.0, 0.0], [0.0, 13.383, 0.0], [0.0, 0.0, 57.6]], "symbols": "P P P Al Al Al Al P P P P Al Al Al Al P P P P Al Al Al Al P P P P Al Al Al Al P P P P Al Al Al Al P P P P Al Al Al Al P P P P Al Al Al Al P P P P Al Al Al Al P P P P Al Al Al Al P P P P Al Al Al Al P P P P Al Al Al Al P P P P Al Al Al Al P P P P Al Al Al Al P P P P Al Al Al Al P S Ba S S S S Ba S S Ba S S S S Ba S S Ba S S S S Ba S S Ba S S S S Ba S S Ba S S S S Ba S S Ba S S S S Ba S S Ba S S S S Ba S S Ba S S S S Ba S S Ba S S S S Ba S S Ba S S S S Ba S S Ba S S S S Ba S S Ba S S S S Ba S", "substrate_atoms": 112, "positions_from_the_learned_potential_A": [[3.9, 2.26, 6.97], [5.79, 5.53, 6.96], [7.69, 2.26, 6.97], [4.26, 6.93, 7.96], [1.93, 2.89, 7.96], [7.33, 6.93, 7.96], [5.79, 3.35, 7.93], [5.8, 3.35, 10.3], [0.02, 6.68, 10.28], [1.93, 3.37, 10.28], [3.84, 6.68, 10.28], [1.93, 1.12, 11.07], [3.88, 4.46, 11.07], [5.8, 1.14, 11.06], [7.71, 4.46, 11.07], [0.0, 4.46, 13.44], [5.8, 1.12, 13.44], [3.86, 4.46, 13.44], [1.93, 1.12, 13.44], [3.86, 2.23, 14.23], [5.8, 5.58, 14.23], [0.0, 2.23, 14.23], [1.93, 5.58, 14.23], [1.93, 5.58, 16.59], [0.0, 2.23, 16.59], [5.8, 5.58, 16.59], [3.86, 2.23, 16.59], [5.8, 3.35, 17.38], [0.0, 6.69, 17.38], [1.93, 3.35, 17.38], [3.86, 6.69, 17.38], [3.86, 6.69, 19.75], [1.93, 3.35, 19.75], [0.0, 6.69, 19.75], [5.8, 3.35, 19.75], [0.0, 4.46, 20.54], [5.8, 1.12, 20.54], [3.86, 4.46, 20.54], [1.93, 1.12, 20.54], [1.96, 1.14, 22.91], [3.83, 4.44, 22.91], [5.8, 1.09, 22.92], [7.72, 4.5, 22.93], [1.94, 5.58, 23.76], [7.72, 2.24, 23.61], [5.75, 5.58, 23.61], [3.91, 2.24, 23.73], [4.01, 2.27, 26.15], [5.59, 5.64, 25.98], [0.03, 2.22, 25.96], [1.98, 5.56, 26.21], [0.25, 0.03, 26.87], [1.96, 3.24, 26.78], [7.62, 6.39, 26.85], [6.0, 3.5, 26.8], [1.9, 0.35, 28.61], [0.04, 8.95, 6.97], [1.93, 12.22, 6.96], [3.82, 8.95, 6.97], [0.4, 0.23, 7.96], [5.79, 9.58, 7.96], [3.46, 0.23, 7.96], [1.93, 10.04, 7.93], [1.93, 10.04, 10.3], [3.88, 13.37, 10.28], [5.79, 10.07, 10.28], [7.71, 13.37, 10.28], [5.79, 7.81, 11.07], [0.02, 11.15, 11.07], [1.93, 7.83, 11.06], [3.85, 11.15, 11.07], [3.86, 11.15, 13.44], [1.93, 7.81, 13.44], [0.0, 11.15, 13.44], [5.8, 7.81, 13.44], [0.0, 8.92, 14.23], [1.93, 12.27, 14.23], [3.86, 8.92, 14.23], [5.8, 12.27, 14.23], [5.8, 12.27, 16.59], [3.86, 8.92, 16.59], [1.93, 12.27, 16.59], [0.0, 8.92, 16.59], [1.93, 10.04, 17.38], [3.86, 13.38, 17.38], [5.8, 10.04, 17.38], [0.0, 13.38, 17.38], [0.0, 0.0, 19.75], [5.8, 10.04, 19.75], [3.86, 13.38, 19.75], [1.93, 10.04, 19.75], [3.86, 11.15, 20.54], [1.93, 7.81, 20.54], [0.0, 11.15, 20.54], [5.8, 7.81, 20.54], [5.76, 7.81, 22.89], [7.66, 11.13, 22.92], [1.97, 7.79, 22.93], [3.92, 11.17, 22.9], [5.79, 12.3, 23.84], [3.87, 8.97, 23.71], [1.92, 12.24, 23.48], [7.72, 8.87, 23.59], [0.0, 8.65, 25.96], [1.91, 12.17, 25.77], [3.91, 9.04, 26.13], [5.8, 12.37, 26.38], [3.81, 6.88, 27.06], [6.02, 10.06, 26.65], [3.58, 0.06, 26.85], [1.8, 10.03, 26.65], [3.29, 7.62, 29.26], [6.47, 6.58, 50.64], [3.78, 7.84, 49.78], [0.82, 8.98, 49.32], [3.42, 11.08, 49.2], [6.94, 7.72, 48.98], [1.82, 5.66, 48.97], [6.72, 11.22, 48.17], [3.88, 9.96, 47.53], [4.48, 6.58, 46.88], [1.66, 7.85, 46.36], [6.55, 9.04, 45.59], [1.31, 11.15, 45.56], [4.92, 7.81, 45.28], [7.41, 5.7, 45.24], [4.54, 11.19, 44.48], [1.73, 9.94, 43.94], [2.4, 6.58, 43.23], [7.34, 7.85, 42.7], [4.49, 9.06, 41.94], [6.97, 11.16, 41.9], [2.87, 7.81, 41.63], [5.33, 5.7, 41.59], [2.46, 11.19, 40.83], [7.38, 9.94, 40.29], [0.33, 6.58, 39.58], [5.27, 7.85, 39.04], [2.41, 9.06, 38.29], [4.89, 11.16, 38.24], [0.79, 7.81, 37.98], [3.26, 5.7, 37.94], [0.39, 11.19, 37.18], [5.31, 9.94, 36.63], [5.98, 6.58, 35.93], [3.19, 7.85, 35.39], [0.32, 9.04, 34.59], [2.77, 11.11, 34.5], [6.42, 7.79, 34.3], [1.17, 5.71, 34.21], [5.98, 11.17, 33.62], [3.22, 9.9, 32.87], [3.92, 6.56, 32.31], [1.01, 7.79, 31.69], [5.92, 9.02, 30.96], [0.72, 10.85, 30.38], [4.91, 7.27, 30.61], [6.87, 5.09, 28.71], [3.94, 11.28, 30.03], [0.36, 9.92, 28.51], [6.47, 13.27, 50.64], [3.78, 1.15, 49.78], [0.82, 2.29, 49.32], [3.42, 4.39, 49.2], [6.94, 1.02, 48.98], [1.82, 12.35, 48.97], [6.72, 4.53, 48.17], [3.88, 3.27, 47.53], [4.48, 13.27, 46.88], [1.66, 1.16, 46.36], [6.55, 2.35, 45.59], [1.31, 4.46, 45.56], [4.92, 1.12, 45.28], [7.41, 12.39, 45.24], [4.54, 4.5, 44.48], [1.73, 3.25, 43.94], [2.4, 13.28, 43.23], [7.34, 1.15, 42.7], [4.49, 2.37, 41.94], [6.97, 4.47, 41.9], [2.87, 1.11, 41.63], [5.33, 12.39, 41.59], [2.46, 4.5, 40.83], [7.38, 3.25, 40.29], [0.33, 13.28, 39.58], [5.27, 1.15, 39.04], [2.41, 2.37, 38.29], [4.89, 4.47, 38.24], [0.79, 1.11, 37.98], [3.26, 12.39, 37.94], [0.39, 4.5, 37.18], [5.31, 3.25, 36.63], [5.98, 13.28, 35.93], [3.19, 1.15, 35.39], [0.33, 2.35, 34.65], [2.78, 4.47, 34.59], [6.42, 1.12, 34.31], [1.16, 12.38, 34.22], [6.03, 4.45, 33.57], [3.2, 3.21, 32.99], [3.92, 13.32, 32.3], [1.03, 1.15, 31.76], [6.03, 2.45, 30.92], [0.21, 4.95, 30.52], [4.45, 1.12, 30.65], [6.93, 12.21, 30.65], [3.7, 4.34, 30.13], [1.69, 2.45, 28.91]], "relaxed_positions_A": [[3.9, 2.26, 6.97], [5.79, 5.53, 6.96], [7.69, 2.26, 6.97], [4.26, 6.93, 7.96], [1.93, 2.89, 7.96], [7.33, 6.93, 7.96], [5.79, 3.35, 7.93], [5.8, 3.35, 10.3], [0.02, 6.68, 10.28], [1.93, 3.37, 10.28], [3.84, 6.68, 10.28], [1.93, 1.12, 11.07], [3.88, 4.46, 11.07], [5.8, 1.14, 11.06], [7.71, 4.46, 11.07], [0.0, 4.46, 13.44], [5.8, 1.12, 13.44], [3.86, 4.46, 13.44], [1.93, 1.12, 13.44], [3.86, 2.23, 14.23], [5.8, 5.58, 14.23], [0.0, 2.23, 14.23], [1.93, 5.58, 14.23], [1.93, 5.58, 16.59], [0.0, 2.23, 16.59], [5.8, 5.58, 16.59], [3.86, 2.23, 16.59], [5.8, 3.35, 17.38], [0.0, 6.69, 17.38], [1.93, 3.35, 17.38], [3.86, 6.69, 17.38], [3.86, 6.69, 19.75], [1.93, 3.35, 19.75], [0.0, 6.69, 19.75], [5.8, 3.35, 19.75], [0.0, 4.46, 20.54], [5.8, 1.12, 20.54], [3.86, 4.46, 20.54], [1.93, 1.12, 20.54], [1.97, 1.09, 22.94], [3.82, 4.43, 22.9], [5.8, 1.07, 22.92], [7.74, 4.45, 22.91], [1.93, 5.57, 23.77], [7.73, 2.2, 23.65], [5.77, 5.56, 23.59], [3.91, 2.23, 23.74], [4.01, 2.31, 26.15], [5.67, 5.63, 25.94], [0.05, 2.18, 26.0], [1.93, 5.57, 26.2], [0.23, -0.02, 26.94], [1.96, 3.26, 26.83], [7.6, 6.56, 26.86], [6.02, 3.5, 26.8], [1.94, 0.44, 28.6], [0.04, 8.95, 6.97], [1.93, 12.22, 6.96], [3.82, 8.95, 6.97], [0.4, 0.23, 7.96], [5.79, 9.58, 7.96], [3.46, 0.23, 7.96], [1.93, 10.04, 7.93], [1.93, 10.04, 10.3], [3.88, 13.37, 10.28], [5.79, 10.07, 10.28], [7.71, 13.37, 10.28], [5.79, 7.81, 11.07], [0.02, 11.15, 11.07], [1.93, 7.83, 11.06], [3.85, 11.15, 11.07], [3.86, 11.15, 13.44], [1.93, 7.81, 13.44], [0.0, 11.15, 13.44], [5.8, 7.81, 13.44], [0.0, 8.92, 14.23], [1.93, 12.27, 14.23], [3.86, 8.92, 14.23], [5.8, 12.27, 14.23], [5.8, 12.27, 16.59], [3.86, 8.92, 16.59], [1.93, 12.27, 16.59], [0.0, 8.92, 16.59], [1.93, 10.04, 17.38], [3.86, 13.38, 17.38], [5.8, 10.04, 17.38], [0.0, 13.38, 17.38], [0.0, 0.0, 19.75], [5.8, 10.04, 19.75], [3.86, 13.38, 19.75], [1.93, 10.04, 19.75], [3.86, 11.15, 20.54], [1.93, 7.81, 20.54], [0.0, 11.15, 20.54], [5.8, 7.81, 20.54], [5.81, 7.79, 22.86], [7.68, 11.13, 22.92], [1.95, 7.78, 22.89], [3.92, 11.17, 22.9], [5.8, 12.27, 23.9], [3.89, 8.93, 23.6], [1.93, 12.18, 23.62], [7.74, 8.88, 23.66], [-0.01, 8.79, 26.01], [1.94, 12.05, 25.95], [4.01, 8.98, 25.92], [5.8, 12.32, 26.39], [3.86, 6.86, 26.83], [5.91, 9.98, 26.99], [3.64, 0.07, 26.85], [1.98, 9.8, 26.68], [3.22, 7.34, 29.12], [6.45, 6.71, 50.68], [3.76, 7.98, 49.82], [0.8, 9.12, 49.37], [3.4, 11.22, 49.25], [6.92, 7.85, 49.03], [1.8, 5.8, 49.02], [6.7, 11.36, 48.22], [3.86, 10.09, 47.57], [4.45, 6.71, 46.92], [1.64, 7.98, 46.41], [6.53, 9.18, 45.64], [1.29, 11.29, 45.61], [4.9, 7.94, 45.32], [7.39, 5.83, 45.29], [4.52, 11.33, 44.53], [1.71, 10.08, 43.99], [2.38, 6.72, 43.28], [7.32, 7.98, 42.74], [4.47, 9.2, 41.99], [6.95, 11.3, 41.94], [2.85, 7.94, 41.68], [5.31, 5.83, 41.64], [2.44, 11.33, 40.88], [7.36, 10.08, 40.34], [0.31, 6.72, 39.63], [5.24, 7.98, 39.09], [2.39, 9.2, 38.33], [4.87, 11.3, 38.29], [0.77, 7.94, 38.03], [3.24, 5.83, 37.98], [0.37, 11.33, 37.22], [5.29, 10.08, 36.68], [5.96, 6.72, 35.97], [3.17, 7.98, 35.44], [0.29, 9.16, 34.63], [2.85, 11.24, 34.62], [6.37, 7.94, 34.36], [1.12, 5.85, 34.31], [6.11, 11.43, 33.54], [3.24, 10.03, 32.96], [3.65, 6.69, 32.29], [0.76, 8.1, 31.6], [6.12, 9.46, 29.06], [0.66, 11.3, 31.29], [4.63, 7.72, 30.68], [6.78, 5.22, 28.69], [3.89, 11.41, 30.14], [2.04, 9.09, 28.9], [6.45, 13.4, 50.68], [3.76, 1.28, 49.82], [0.8, 2.43, 49.37], [3.4, 4.53, 49.25], [6.92, 1.16, 49.03], [1.8, 12.49, 49.02], [6.7, 4.67, 48.22], [3.86, 3.4, 47.57], [4.45, 13.4, 46.92], [1.64, 1.29, 46.41], [6.53, 2.49, 45.64], [1.29, 4.6, 45.61], [4.9, 1.25, 45.32], [7.39, 12.52, 45.29], [4.52, 4.63, 44.53], [1.71, 3.38, 43.99], [2.38, 13.41, 43.28], [7.32, 1.29, 42.74], [4.47, 2.5, 41.99], [6.95, 4.61, 41.94], [2.85, 1.25, 41.68], [5.31, 12.52, 41.64], [2.44, 4.63, 40.88], [7.36, 3.38, 40.34], [0.31, 13.41, 39.63], [5.24, 1.29, 39.09], [2.39, 2.5, 38.33], [4.87, 4.61, 38.29], [0.77, 1.25, 38.03], [3.24, 12.52, 37.98], [0.37, 4.63, 37.22], [5.29, 3.38, 36.68], [5.96, 13.41, 35.97], [3.17, 1.29, 35.44], [0.28, 2.49, 34.67], [2.72, 4.6, 34.67], [6.37, 1.27, 34.37], [1.23, 12.51, 34.48], [5.96, 4.63, 33.59], [3.13, 3.34, 33.08], [3.92, 13.5, 32.47], [0.98, 1.06, 31.83], [6.01, 2.58, 31.02], [0.07, 5.13, 30.52], [4.4, 1.27, 30.82], [6.79, 12.46, 30.64], [3.69, 4.45, 30.26], [1.68, 2.53, 28.97]], "largest_force_eV_per_A": 0.026}, "notes_on_the_results": {"warnings": ["Alone, the slab of AlP has states deep in its gap, as a face that isn't fully reconstructed does. Its bare levels, the dipole and the work may therefore be far from a real surface's, and so may the line-up where the crystals hardly bond.", "The joined cell has rearranged, moving an atom of P in AlP by 2.1 Å and an atom of S in BaS₃ by 2.1 Å, and another search could end elsewhere.", "The crystals have begun to react or mix, and the values include that. These atoms have lost at least half of their shortest bonds to their own crystal, and are bonded to the other: 1 S of BaS₃ (from S to Al) and 3 S of BaS₃ (from S to P).", "Alone, the slab of AlP has rearranged, moving an atom of P by 2.4 Å. Its bare levels are that slab's, and the work is measured against it."]}, "run_times": ["structure search with the learned potential PET-MAD and D3 (208 atoms): 614 s on 16 vCPUs (AMD EPYC).", "r²SCAN+rVV10 potentials and edges of a bulk crystal in our DFT code, 2 runs (2 to 8 atoms): 10 to 12 s each on 16 vCPUs (AMD EPYC, Intel Xeon).", "HSE06 band edges of a bulk crystal in our DFT code, 2 runs (2 to 8 atoms): 4 to 15 s each on 16 vCPUs (AMD EPYC, Intel Xeon).", "r²SCAN+rVV10 relaxation of a slab in our DFT code, 5 runs (96 to 208 atoms): 63 to 1,291 s each on 16 vCPUs (Intel Xeon).", "r²SCAN+rVV10 single point of a slab in our DFT code, 5 runs (96 to 208 atoms): 50 to 305 s each on 16 vCPUs (Intel Xeon)."]}